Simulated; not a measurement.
{"title": "N dissolved in Co, between its sites and at its vacancies", "series": ["Light impurities in Co, at vacancies", "Light impurities in Co, between the sites", "N in elemental metals, at vacancies", "N in elemental metals, between the sites"], "method": "Plane-wave PAW DFT in VASP 6.6.1, in a neutral periodic cell of the ideal crystal, of fixed size, with no spin–orbit coupling. The crystal is treated as wholly ferromagnetic, even above its Curie point, and RPBE leads since r²SCAN overstates such metals' magnetism. No other magnetic order was tried. The learned potentials PET-OMat-S 1.0 and PET-MAD-S 1.6 proposed structures and shaped the optimiser's steps, and give none of the values. RPBE relaxed them with quicker settings: a coarse 3×3×2 k-mesh, a smearing of 0.2 eV, a cutoff of 400 eV, and softer PAW datasets, some with fewer semicore shells. Those also gave the guest's force constants, by central differences with the host held still. Its final energies are single points at 500 eV, with the recommended or harder datasets, on a 6×6×5 mesh in the coarse mesh's density (Harris's energy), extrapolated from a smearing of 0.1 eV to none. For those each structure was given any symmetry that it had within 0.1 Å, and stretched to those datasets' lattice, which was relaxed at 800 eV. r²SCAN and PBEsol gave single points at those structures on the coarse mesh, stretched to each one's own lattice, and take RPBE's correction for the mesh and its force constants. Each relaxed its own gases and elements.", "search": "Each potential relaxed the guest from starts all over the crystal and within 2.8 Å of each vacancy, and shook the lowest forms. RPBE screened the unlike low ones by single points, and relaxed the likeliest. A lower form can be missed, and the guest meets no other defect or guest. Twenty random cases were searched again, harder and from another seed but with the same potentials. They gave no lower interstitial, and one trap that was 0.04 eV lower. ", "definitions": "A solution energy is that of putting one guest atom in the crystal, in the lowest form found, and is positive where that costs energy. It's static unless it has the zero-point energies, of the guest and the gas alone. At a vacancy the guest may take the empty site or lie beside it, and the removed atom joins the host. A binding energy is that gained when an interstitial guest meets a vacancy that is already there. A solubility is the guests per host atom in equilibrium with 1 bar of each named gas, for an ideal gas and guests that don't meet. Above about −2 it only says how far the guest's activity must fall for the solution to be dilute, and any compound that the guest forms with the host would cap it. Values at a temperature count the guest's own harmonic vibrations and its equivalent places, but not the host's vibrations, expansion, melting or changes of phase, which can be worth a decade or two. A relaxation volume is the defect's swelling of the crystal at a fixed shape: the rise in the cell's pressure times its volume, over the bulk modulus for an even scaling of the perfect crystal. A free crystal's can differ much where the crystal is anisotropic or its atoms shift under pressure, and a small one even in sign. The strain energy is roughly what the even swelling would release, and hasn't been taken off.", "known_errors": "The main method was set against measurements of B, C, N or O in metals, few of which are the metals of chips: 4 heats of solution were off by 35% on average (0.32 eV, at worst 0.76, and 1 too high), and their changes between hosts by 29%, with the right sign in 3 of the 3 large ones; 3 heats of solution under −2 eV were off by 3% on average (0.18 eV, at worst 0.25, and 2 too high), and their changes between hosts by 15%, with the right sign in 2 of the 2 large ones; 3 solubilities were off by 1.6 decades on average (at worst 1.6, and 1 too high). That missed our marks for the heats of solution. Any other quantity here is unchecked. In tests, a still finer mesh moved solution and binding energies by up to 0.07 eV (6%) in eight cases, harder datasets at 600 eV by up to 0.04 eV (1%) in six, and a self-consistent density moved five solution energies by up to 0.03 eV (1%). Seventeen metals' vacancies were within 3% of a second program's. The fine mesh's own correction can be 0.6 eV (20 to 60%), so the other methods, which borrow it, aren't wholly independent. The cell's size wasn't tested. Relaxation volumes come from the coarse mesh, and were up to 12% off for five interstitials, and probably about 20% for copper's vacancy, though one doubtful test gave 50%.", "host": {"name": "Co", "structure": "hexagonal close-packed", "space_group": "P6_3/mmc (194)", "RPBE lattice constants, Å": [2.516, 2.516, 4.067], "RPBE bulk modulus, under a uniform stretch with no relaxation, GPa": 189, "supercell": "96 sites, about 10 Å or more from their images", "moment, μB per atom": {"RPBE": 1.67, "r²SCAN": 1.8, "PBEsol": 1.56}}, "forms": {"as an interstitial": {"solution energy, eV": {"from N₂ gas": {"static": {"RPBE": 0.88, "r²SCAN": 0.73, "PBEsol": 0.11}, "with zero-point energies": {"RPBE": 0.91, "r²SCAN": 0.76, "PBEsol": 0.13}}, "from NH₃, leaving H₂": {"static": {"RPBE": 1.7, "r²SCAN": 1.73, "PBEsol": 1.33}, "with zero-point energies": {"RPBE": 1.3, "r²SCAN": 1.31, "PBEsol": 0.93}}}, "agreement": "RPBE, r²SCAN and PBEsol put the static solution energy from N₂ gas from 0.11 to 0.88 eV, a spread of 88% of RPBE's value.", "log₁₀ of the solubility in this form": {"under N₂": {"100 °C": {"RPBE": -16.5, "r²SCAN": -14.5, "PBEsol": -6.0}, "400 °C": {"RPBE": -11.2, "r²SCAN": -10.0, "PBEsol": -5.4}, "800 °C": {"RPBE": -8.6, "r²SCAN": -7.9, "PBEsol": -5.0}}, "under NH₃ and H₂": {"100 °C": {"RPBE": -17.6, "r²SCAN": -17.7, "PBEsol": -12.6}, "400 °C": {"RPBE": -9.2, "r²SCAN": -9.3, "PBEsol": -6.4}, "800 °C": {"RPBE": -5.1, "r²SCAN": -5.2, "PBEsol": -3.4}}}, "RPBE's lowest form": {"form": "The guest lies 1.77 Å from the nearest site, which is one of Co.", "guest's nearest atoms' distances, Å": {"Co": [1.86, 1.86, 1.86, 1.86, 1.86, 1.86]}, "guest's Bader charge, e": -1.13, "guest's Bader volume, Å³": 7.3, "guest's moment, μB": -0.02, "change in the cell's moment, μB": -2.0, "quanta of the guest's vibrations, meV": [67, 67, 68], "relaxation volume, Å³": 6.8, "strain energy of the fixed cell, eV": 0.03, "atoms around the guest (x y z from it, Å)": "Co 0.00 1.53 -1.07; Co -1.32 -0.76 -1.07; Co 1.32 -0.76 -1.07; Co -1.32 0.76 1.07; Co 1.32 0.76 1.07; Co 0.00 -1.53 1.07; Co -2.55 1.47 -1.03; Co 2.55 1.47 -1.03; Co 0.00 -2.95 -1.03; Co 0.00 2.95 1.03; Co 2.55 -1.47 1.03; Co -2.55 -1.47 1.03; Co 0.00 1.46 3.07; Co -1.27 -0.73 3.07; Co 1.27 -0.73 3.07; Co -1.27 0.73 -3.07; Co 1.27 0.73 -3.07; Co 0.00 -1.46 -3.07"}}, "at a vacancy": {"lone vacancy's formation energy, eV": {"RPBE": 1.8, "r²SCAN": 1.81, "PBEsol": 2.15}, "solution energy, with the making of the vacancy, eV": {"from N₂ gas": {"static": {"RPBE": 2.2, "r²SCAN": 2.04, "PBEsol": 1.71}, "with zero-point energies": {"RPBE": 2.23, "r²SCAN": 2.06, "PBEsol": 1.74}}, "from NH₃, leaving H₂": {"static": {"RPBE": 3.02, "r²SCAN": 3.03, "PBEsol": 2.94}, "with zero-point energies": {"RPBE": 2.61, "r²SCAN": 2.61, "PBEsol": 2.53}}}, "binding energy, eV": {"static": {"RPBE": 0.48, "r²SCAN": 0.5, "PBEsol": 0.54}, "with zero-point energies": {"RPBE": 0.48, "r²SCAN": 0.51, "PBEsol": 0.55}}, "agreement": "RPBE, r²SCAN and PBEsol put the static binding energy from 0.48 to 0.54 eV, a spread of 13% of RPBE's value.", "log₁₀ of the vacancies per host atom that would trap half of the guests": {"100 °C": {"RPBE": -7.3, "r²SCAN": -7.7, "PBEsol": -8.2}, "400 °C": {"RPBE": -4.4, "r²SCAN": -4.6, "PBEsol": -4.9}, "800 °C": {"RPBE": -3.1, "r²SCAN": -3.2, "PBEsol": -3.4}}, "log₁₀ of the solubility in this form, with vacancies in equilibrium": {"under N₂": {"100 °C": {"RPBE": -33.5, "r²SCAN": -31.2, "PBEsol": -26.9}, "400 °C": {"RPBE": -20.2, "r²SCAN": -18.9, "PBEsol": -16.5}, "800 °C": {"RPBE": -14.0, "r²SCAN": -13.2, "PBEsol": -11.7}}, "under NH₃ and H₂": {"100 °C": {"RPBE": -34.6, "r²SCAN": -34.5, "PBEsol": -33.4}, "400 °C": {"RPBE": -18.2, "r²SCAN": -18.2, "PBEsol": -17.6}, "800 °C": {"RPBE": -10.5, "r²SCAN": -10.4, "PBEsol": -10.1}}}, "in RPBE": {"form": "The guest lies 1.68 Å from the nearest site, which is one of Co. Site with no atom of its own within 0.7 Å: Co (1.7 Å from the guest).", "guest's nearest atoms' distances, Å": {"Co": [1.83, 1.83, 1.84, 1.84, 1.89]}, "guest's Bader charge, e": -1.02, "guest's Bader volume, Å³": 8.7, "guest's moment, μB": -0.03, "change in the cell's moment, μB": -3.1, "quanta of the guest's vibrations, meV": [47, 72, 73], "relaxation volume, Å³": 2.1, "strain energy of the fixed cell, eV": 0.0, "atoms around the guest (x y z from it, Å)": "Co 1.30 0.70 -1.10; Co -1.30 0.70 -1.10; Co 1.30 -0.80 1.02; Co -1.30 -0.80 1.02; Co 0.00 -1.55 -1.08; Co 0.00 2.87 -1.07; Co 2.54 1.40 0.98; Co -2.54 1.40 0.98; Co 2.55 -1.54 -1.08; Co -2.55 -1.54 -1.08; Co 0.00 -3.02 0.98; Co 1.25 0.67 3.01; Co -1.25 0.67 3.01; Co 0.00 -1.54 3.01; Co 0.00 1.39 -3.12; Co 1.27 -0.80 -3.11; Co -1.27 -0.80 -3.11"}}}, "run_times": ["a perfect crystal, relaxed in r²SCAN in VASP, 2 runs (2 atoms): 189 to 415 s each on 32 vCPUs (AMD EPYC).", "a perfect crystal, relaxed in PBEsol in VASP, 2 runs (2 atoms): 140 to 154 s each on 32 vCPUs (AMD EPYC).", "a perfect crystal, relaxed in RPBE in VASP, 3 runs (2 atoms): 172 to 282 s each on 32 vCPUs (AMD EPYC).", "a reference gas, relaxed in r²SCAN in VASP, with its vibrations, 3 runs (2 to 4 atoms): 197 to 542 s each on 16 vCPUs (AMD EPYC).", "a reference gas, relaxed in PBEsol in VASP, with its vibrations, 3 runs (2 to 4 atoms): 131 to 211 s each on 16 vCPUs (AMD EPYC).", "a reference gas, relaxed in RPBE in VASP, with its vibrations, 3 runs (2 to 4 atoms): 90 to 210 s each on 16 vCPUs (AMD EPYC).", "single points in RPBE in VASP, with Bader charges by critic2, and RPBE's levels on the fine mesh, 6 runs (95 to 97 atoms): 4,915 to 10,052 s each on 32 vCPUs (AMD EPYC).", "a r²SCAN single point in VASP, on the coarse mesh, 6 runs (95 to 97 atoms): 3,938 to 10,899 s each on 16 vCPUs (AMD EPYC, Intel Xeon).", "a PBEsol single point in VASP, on the coarse mesh, 6 runs (95 to 97 atoms): 2,871 to 3,956 s each on 16 vCPUs (AMD EPYC, Intel Xeon).", "a search for forms and paths with the learned potential PET-OMat-S 1.0, which only proposes structures (97 atoms): 456 s on 8 vCPUs (Intel Xeon).", "a search for forms and paths with the learned potential PET-MAD-S 1.6, which only proposes structures (97 atoms): 884 s on 8 vCPUs (AMD EPYC).", "the choice of the next runs, with any further paths from the learned potential PET-OMat-S 1.0, 4 runs: 2 to 3 s each on 4 vCPUs (AMD EPYC).", "a RPBE single point in VASP, to screen a proposed structure, 10 runs (96 to 97 atoms): 2,215 to 3,829 s each on 16 vCPUs (AMD EPYC, Intel Xeon).", "a RPBE relaxation in VASP, with the guest's force constants, 2 runs (96 to 97 atoms): 5,499 to 5,728 s each on 32 vCPUs (AMD EPYC).", "a RPBE search for a saddle in VASP, with the guest's force constants and a descent to its ends, 2 runs (97 atoms): 8,603 to 17,624 s each on 32 vCPUs (AMD EPYC).", "a search for single sites' forms with the learned potential PET-MAD-S 1.6, which only proposes structures (95 atoms): 180 s on 4 vCPUs (AMD EPYC).", "a search for single sites' forms with the learned potential PET-OMat-S 1.0, which only proposes structures (95 atoms): 127 s on 4 vCPUs (AMD EPYC).", "a RPBE relaxation in VASP (95 atoms): 3,149 s on 32 vCPUs (AMD EPYC).", "a search for the guest's forms at a vacancy with the learned potential PET-OMat-S 1.0, which only proposes structures (96 atoms): 122 s on 8 vCPUs (AMD EPYC).", "a search for the guest's forms at a vacancy with the learned potential PET-MAD-S 1.6, which only proposes structures (96 atoms): 268 s on 8 vCPUs (AMD EPYC)."]}